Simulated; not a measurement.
{"material": "Pn-3m Cu₂O(110) on R-3m TlBiS₂(10-14)", "family": "junctions of semiconductors and insulators", "design": {"substrate": "TlBiS2", "film": "Cu2O", "fit": 1}, "method": "One abrupt interface between two stoichiometric slabs in vacuum, at 0 K, with the film strained to the substrate. Indices are on the axes of each space group's standard setting. Each crystal was relaxed beforehand in r²SCAN+rVV10 in VASP. The learned potential PET-MAD ranked its faces and endings, and with D3 chose the arrangement, and but for magnetic metals and some other magnets set the film's thinning and inner displacements and each slab's far face, which DFT holds as they are. r²SCAN+rVV10 in our DFT code (PAW, 480 eV, dipole correction) relaxed up to 6 Å on each side of the interface, and the same atoms of each slab alone, for up to three pairs of endings. The values are those of the pair with the highest work of separation less the cost of its two cuts, which is the potential's less what the bare slabs gain in DFT. That pair's bare film is then compared, by its shape, with a table, made once beforehand, of the substrates that this library's calculations relaxed for the same cut of its face. Here the most like of them lies clearly above the lowest in a cell that tiles this one, of those with no more paired anions. So the film is also started from that lowest slab, strained to fit, and relaxed and run in the same way as the search's. It ends 0.21 J/m² lower, so the work of separation, the film's bare levels and the dipole are that film's. The field that carries the film's band edges to the interface in the joined cell is still fitted with the search's own film. Band edges are those of the unstrained bulk crystals in HSE06, plus any spin–orbit shift, lined up by the atoms' potentials in each slab's middle, and followed to the interface along any field there. The spin–orbit shifts of TlBiS₂ are HSE06's own, on that build. They're how far the whole zone's edges move, against the mean potential, when the coupling is turned on. The spin–orbit shifts of Cu₂O are from r²SCAN in VASP.", "check_against_measurements": {"summary": "The valence offsets were compared with published measurements on 103 pairs, whatever face was measured, and the conduction offsets on 40, many of them derived from measured gaps. They were 0.91 and 0.93 eV off (root mean square). Half of the valence offsets were within 0.38 eV, but 19 missed by over 1 eV, and the worst by 3.9 eV. Sorted afterwards, those with a face that is said to be made neutral by a partly filled plane, or with a warning of a field, did no better than predicting no change, and those with a gap of over 6 eV were about 1.2 eV off. The work and the dipole are unchecked. About a fifth of the library was added after this comparison: most of its magnets, ordered alloys and semimetals, every crystal of over 24 atoms, and those with Pr, Nd or a noble gas.", "properties": {"valence offset": {"bar": "missed, with a mean error in a change of 0.92 eV, against a bar of 0.35 and 1.76 for predicting no change", "least_change_taken_as_resolved": "0.95 eV"}, "conduction offset": {"bar": "missed, with a mean error in a change of 0.70 eV, against a bar of 0.35 and 1.42 for predicting no change", "least_change_taken_as_resolved": "0.95 eV"}}}, "known_limit": "Our DFT code often warns that a k-mesh, which is shifted off Γ, lacks the crystal's symmetry. For 107 bulk crystals with that warning, the HSE06 gaps were within 0.1 eV of VASP's. Its effect on the slabs is untested.", "warnings": ["Nothing tests how far the two crystals would react in time, or whether this interface could be grown. Other faces, endings or oxygen contents can give very different values."], "caution": "Some of these results are doubtful; see the notes after them.", "substrate": {"formula": "TlBiS2", "space_group": "R-3m", "lattice_lengths_A": [4.101, 4.101, 22.053], "face": "(10-14)", "cells_in_the_ending": 1, "outer_planes_before_relaxing": "TlBiS₂, TlBiS₂ at 3.1 Å", "on_the_relaxed_bare_face": "each element's outermost atom lies at a depth of 0.0 Å for Tl, 0.2 Å for S and 0.3 Å for Bi", "hse06_gap_eV": 0.23, "r2scan_rvv10_gap_without_spin_orbit_coupling_eV": 0.58, "spin_orbit_coupling_included": true, "bare_ionisation_energy_eV": 4.52, "bare_electron_affinity_eV": 4.29}, "film": {"formula": "Cu2O", "space_group": "Pn-3m", "lattice_lengths_A": [4.24, 4.24, 4.24], "face": "(110)", "cells_in_the_ending": 1, "outer_planes_before_relaxing": "Cu, Cu₂O₂ at 1.5 Å, Cu₂ at 3.0 Å (the cut goes through a plane of Cu₂, and leaves it partly filled, with Cu)", "on_the_relaxed_bare_face": "each element's outermost atom lies at a depth of 0.0 Å for O and 0.6 Å for Cu", "note": "The lattice lengths are the unstrained crystal's, and the bare levels the strained film's.", "hse06_gap_eV": 1.95, "r2scan_rvv10_gap_without_spin_orbit_coupling_eV": 0.79, "spin_orbit_coupling_included": true, "bare_ionisation_energy_eV": null, "bare_electron_affinity_eV": null}, "fit": "3 cells of Cu₂O(110) on 2 of TlBiS₂(10-14), with [001] along [1-210], in 71.7 Å² and 208 atoms; the film is strained by −2.8% and −3.3% in the plane and +5.0% along its normal", "values": {"valence_offset_eV": -0.03, "conduction_offset_eV": 1.69, "work_of_separation_J_per_m2": 1.22, "shortest_distance_across_A": 2.13, "interface_dipole_eV": null, "alignment": "between types I and II, as the two valence edges are nearly level"}, "standard_errors": {"valence_offset_eV": 0.2, "conduction_offset_eV": 0.2, "interface_dipole_eV": null}, "definitions": {"valence_offset_eV": "The film's valence edge less the substrate's.", "conduction_offset_eV": "The film's conduction edge less the substrate's.", "work_of_separation_J_per_m2": "The energy to part the interface into two relaxed slabs, with the film still strained.", "shortest_distance_across_A": "The shortest distance between an atom of the substrate and one of the film.", "interface_dipole_eV": "How far joining raises the film's levels against the substrate's, from where a common vacuum level puts them.", "standard_errors": "Rough allowances for tied endings, a field in a slab, charge in r²SCAN's bands or a semimetal's gap on the k-mesh. They aren't statistical, and leave out the method's own error."}, "search": ["the learned potential PET-MAD, with D3's dispersion, relaxed 32 placings, and has a work of separation of 1.44 J/m² for this one, against its own bare slabs", "TlBiS₂ ends, before relaxing and in one cell of its face, in TlBiS₂, TlBiS₂ at 3.1 Å", "Cu₂O ends, before relaxing and in one cell of its face, in Cu, Cu₂O₂ at 1.5 Å, Cu₂ at 3.0 Å (the cut goes through a plane of Cu₂, and leaves it partly filled, with Cu)"], "other_endings": [], "bonding": "shortest distance across 2.13 Å (Cu–S, the film's atom first); contacts within 1.17 times their covalent radii and 0.7 Å of both atoms' shortest: Cu–S 4.2 per nm² at 2.13–2.14 Å, Cu–Tl 2.8 per nm² at 2.87–2.96 Å", "structure": {"cell_A": [[4.101, 0.0, 0.0], [0.0, 17.488, 0.0], [0.0, 0.0, 60.48]], "symbols": "S Tl Bi S S Tl Bi S S Tl Bi S S Tl Bi S S Tl Bi S S Tl Bi S S Tl Bi S S Tl Bi S S Tl Bi S S Tl Bi S S Tl Bi S S Tl Bi S S Tl Bi S S Tl Bi S S Tl Bi S S Tl Bi S Cu Cu Cu O O Cu Cu Cu Cu O O Cu Cu Cu Cu O O Cu Cu Cu Cu O O Cu Cu Cu Cu O O Cu Cu Cu Cu O O Cu Cu Cu Cu O O Cu Cu Cu Cu O O Cu Cu Cu Cu O O Cu Cu Cu Cu O O Cu Cu Cu Cu O O Cu Cu Cu Cu O O Cu Cu Cu Cu O O Cu Cu Cu Cu O O Cu Cu Cu Cu O O Cu Cu Cu Cu O O Cu Cu Cu Cu O O Cu Cu Cu Cu O O Cu Cu Cu Cu O O Cu Cu Cu Cu O O Cu Cu Cu Cu O O Cu Cu Cu Cu O O Cu Cu Cu Cu O O Cu Cu Cu Cu O O Cu", "substrate_atoms": 64, "positions_from_the_learned_potential_A": [[4.1, 6.5, 7.0], [2.05, 4.0, 6.78], [2.05, 8.3, 7.11], [4.1, 1.66, 7.17], [2.06, 8.42, 9.7], [0.01, 6.01, 9.97], [0.0, 1.71, 9.84], [2.06, 3.6, 10.02], [0.0, 1.54, 12.81], [2.05, 7.87, 12.96], [2.05, 3.5, 12.96], [4.1, 5.46, 13.1], [2.05, 3.46, 15.8], [4.1, 1.05, 15.94], [4.1, 5.42, 15.94], [2.05, 7.38, 16.09], [0.0, 5.39, 18.78], [2.05, 2.98, 18.93], [2.05, 7.35, 18.93], [4.1, 0.56, 19.07], [2.05, 7.31, 21.77], [4.1, 4.9, 21.91], [4.1, 0.53, 21.91], [2.05, 2.49, 22.06], [0.03, 0.46, 24.83], [2.05, 6.8, 24.84], [2.05, 2.35, 24.94], [0.06, 4.34, 25.34], [2.32, 2.44, 27.77], [4.07, 17.27, 28.2], [0.24, 4.47, 27.98], [2.28, 6.36, 27.81], [4.1, 15.24, 7.0], [2.05, 12.74, 6.78], [2.05, 17.05, 7.11], [4.1, 10.41, 7.17], [2.06, 17.16, 9.7], [0.01, 14.75, 9.97], [0.0, 10.45, 9.84], [2.06, 12.35, 10.02], [0.0, 10.28, 12.81], [2.05, 16.62, 12.96], [2.05, 12.25, 12.96], [4.1, 14.21, 13.1], [2.05, 12.21, 15.8], [4.1, 9.8, 15.94], [4.1, 14.17, 15.94], [2.05, 16.13, 16.09], [0.0, 14.13, 18.78], [2.05, 11.72, 18.93], [2.05, 16.09, 18.93], [4.1, 9.31, 19.07], [2.05, 16.05, 21.77], [4.1, 13.64, 21.91], [4.1, 9.27, 21.91], [2.05, 11.23, 22.06], [4.08, 9.17, 24.82], [2.03, 15.51, 24.82], [2.01, 11.07, 24.91], [4.08, 13.09, 25.07], [1.99, 11.11, 27.64], [4.01, 9.02, 28.28], [3.98, 13.03, 27.73], [2.06, 15.02, 27.78], [2.28, 10.43, 53.7], [3.72, 8.85, 52.75], [3.72, 12.01, 52.74], [0.55, 10.43, 52.99], [2.52, 13.34, 52.89], [1.54, 13.34, 51.36], [1.34, 10.42, 51.29], [3.55, 11.88, 49.8], [3.55, 8.99, 49.8], [0.54, 13.35, 49.8], [2.42, 10.43, 49.79], [1.48, 10.43, 48.23], [1.48, 13.34, 48.23], [3.53, 8.97, 46.66], [3.53, 11.89, 46.65], [0.53, 10.43, 46.66], [2.42, 13.34, 46.66], [1.48, 13.34, 45.08], [1.48, 10.43, 45.08], [3.53, 11.88, 43.51], [3.53, 8.97, 43.51], [0.53, 13.34, 43.51], [2.42, 10.43, 43.51], [1.48, 10.43, 41.93], [1.48, 13.34, 41.93], [3.53, 8.97, 40.36], [3.53, 11.89, 40.36], [0.53, 10.43, 40.36], [2.42, 13.34, 40.36], [1.48, 13.34, 38.78], [1.48, 10.43, 38.78], [3.53, 11.88, 37.21], [3.53, 8.97, 37.21], [0.53, 13.34, 37.21], [2.42, 10.43, 37.21], [1.48, 10.43, 35.64], [1.48, 13.34, 35.64], [3.59, 8.99, 34.06], [3.57, 11.88, 34.04], [0.6, 10.44, 34.03], [2.42, 13.3, 34.07], [1.42, 13.32, 32.53], [1.52, 10.45, 32.42], [3.5, 11.9, 31.06], [3.44, 8.96, 31.15], [0.4, 13.45, 31.01], [2.44, 10.44, 30.87], [1.54, 6.98, 29.71], [2.28, 4.6, 53.7], [3.72, 3.02, 52.75], [3.72, 6.18, 52.74], [0.55, 4.6, 52.99], [2.52, 7.51, 52.89], [1.54, 7.51, 51.36], [1.34, 4.6, 51.29], [3.55, 6.05, 49.8], [3.55, 3.16, 49.8], [0.54, 7.52, 49.8], [2.42, 4.6, 49.79], [1.48, 4.6, 48.23], [1.48, 7.51, 48.23], [3.53, 3.14, 46.66], [3.53, 6.06, 46.65], [0.53, 4.6, 46.66], [2.42, 7.51, 46.66], [1.48, 7.51, 45.08], [1.48, 4.6, 45.08], [3.53, 6.05, 43.51], [3.53, 3.14, 43.51], [0.53, 7.51, 43.51], [2.42, 4.6, 43.51], [1.48, 4.6, 41.93], [1.48, 7.51, 41.93], [3.53, 3.14, 40.36], [3.53, 6.06, 40.36], [0.53, 4.6, 40.36], [2.42, 7.51, 40.36], [1.48, 7.51, 38.78], [1.48, 4.6, 38.78], [3.53, 6.05, 37.21], [3.53, 3.14, 37.21], [0.53, 7.51, 37.21], [2.42, 4.6, 37.21], [1.48, 4.6, 35.64], [1.48, 7.51, 35.64], [3.49, 3.15, 34.05], [3.55, 6.06, 34.11], [0.52, 4.58, 34.08], [2.48, 7.54, 34.11], [1.44, 7.5, 32.59], [1.37, 4.56, 32.44], [3.37, 5.96, 31.16], [3.29, 3.14, 31.08], [0.38, 7.43, 31.1], [2.21, 4.58, 30.83], [1.5, 1.88, 29.65], [2.28, 16.26, 53.7], [3.72, 14.68, 52.75], [3.72, 0.35, 52.74], [0.55, 16.26, 52.99], [2.52, 1.68, 52.89], [1.54, 1.69, 51.36], [1.34, 16.25, 51.29], [3.55, 0.22, 49.8], [3.55, 14.82, 49.8], [0.54, 1.69, 49.8], [2.42, 16.26, 49.79], [1.48, 16.26, 48.23], [1.48, 1.68, 48.23], [3.53, 14.8, 46.66], [3.53, 0.23, 46.65], [0.53, 16.26, 46.66], [2.42, 1.68, 46.66], [1.48, 1.68, 45.08], [1.48, 16.26, 45.08], [3.53, 0.22, 43.51], [3.53, 14.8, 43.51], [0.53, 1.68, 43.51], [2.42, 16.26, 43.51], [1.48, 16.26, 41.93], [1.48, 1.68, 41.93], [3.53, 14.8, 40.36], [3.53, 0.23, 40.36], [0.53, 16.26, 40.36], [2.42, 1.68, 40.36], [1.48, 1.68, 38.78], [1.48, 16.26, 38.78], [3.53, 0.22, 37.21], [3.53, 14.8, 37.21], [0.53, 1.68, 37.21], [2.42, 16.26, 37.21], [1.48, 16.26, 35.64], [1.48, 1.68, 35.64], [3.48, 14.79, 34.1], [3.45, 0.25, 34.11], [0.45, 16.27, 34.13], [2.37, 1.71, 34.04], [1.3, 1.66, 32.54], [1.31, 16.29, 32.51], [3.21, 0.21, 31.05], [3.35, 14.89, 31.25], [0.27, 1.64, 31.03], [2.14, 16.24, 30.9], [1.39, 14.42, 29.72]], "relaxed_positions_A": [[4.1, 6.5, 7.0], [2.05, 4.0, 6.78], [2.05, 8.3, 7.11], [4.1, 1.66, 7.17], [2.06, 8.42, 9.7], [0.01, 6.01, 9.97], [0.0, 1.71, 9.84], [2.06, 3.6, 10.02], [0.0, 1.54, 12.81], [2.05, 7.87, 12.96], [2.05, 3.5, 12.96], [4.1, 5.46, 13.1], [2.05, 3.46, 15.8], [4.1, 1.05, 15.94], [4.1, 5.42, 15.94], [2.05, 7.38, 16.09], [0.0, 5.39, 18.78], [2.05, 2.98, 18.93], [2.05, 7.35, 18.93], [4.1, 0.56, 19.07], [2.05, 7.31, 21.77], [4.1, 4.9, 21.91], [4.1, 0.53, 21.91], [2.05, 2.49, 22.06], [0.02, 0.44, 24.79], [2.03, 6.79, 24.84], [2.05, 2.35, 24.95], [0.04, 4.32, 25.33], [2.32, 2.41, 27.76], [4.1, 17.22, 28.25], [0.19, 4.44, 28.03], [2.26, 6.33, 27.81], [4.1, 15.24, 7.0], [2.05, 12.74, 6.78], [2.05, 17.05, 7.11], [4.1, 10.41, 7.17], [2.06, 17.16, 9.7], [0.01, 14.75, 9.97], [0.0, 10.45, 9.84], [2.06, 12.35, 10.02], [0.0, 10.28, 12.81], [2.05, 16.62, 12.96], [2.05, 12.25, 12.96], [4.1, 14.21, 13.1], [2.05, 12.21, 15.8], [4.1, 9.8, 15.94], [4.1, 14.17, 15.94], [2.05, 16.13, 16.09], [0.0, 14.13, 18.78], [2.05, 11.72, 18.93], [2.05, 16.09, 18.93], [4.1, 9.31, 19.07], [2.05, 16.05, 21.77], [4.1, 13.64, 21.91], [4.1, 9.27, 21.91], [2.05, 11.23, 22.06], [4.08, 9.15, 24.77], [2.03, 15.52, 24.81], [2.01, 11.07, 24.91], [4.07, 13.06, 25.09], [1.99, 11.06, 27.63], [4.02, 8.95, 28.28], [3.97, 12.96, 27.79], [2.1, 14.98, 27.77], [2.3, 10.43, 53.7], [3.74, 8.86, 52.75], [3.74, 12.01, 52.74], [0.56, 10.43, 53.0], [2.54, 13.35, 52.89], [1.56, 13.35, 51.36], [1.36, 10.43, 51.29], [3.56, 11.88, 49.81], [3.56, 8.99, 49.8], [0.56, 13.35, 49.8], [2.44, 10.44, 49.8], [1.5, 10.43, 48.23], [1.5, 13.35, 48.23], [3.55, 8.97, 46.66], [3.55, 11.89, 46.66], [0.55, 10.43, 46.66], [2.44, 13.35, 46.66], [1.5, 13.35, 45.09], [1.5, 10.43, 45.09], [3.55, 11.89, 43.51], [3.55, 8.98, 43.51], [0.55, 13.35, 43.51], [2.44, 10.43, 43.51], [1.5, 10.43, 41.94], [1.5, 13.35, 41.94], [3.55, 8.97, 40.36], [3.55, 11.89, 40.36], [0.55, 10.43, 40.36], [2.44, 13.35, 40.36], [1.5, 13.35, 38.79], [1.5, 10.43, 38.79], [3.55, 11.89, 37.21], [3.55, 8.98, 37.21], [0.55, 13.35, 37.21], [2.44, 10.43, 37.21], [1.5, 10.43, 35.64], [1.5, 13.35, 35.64], [3.62, 9.0, 34.06], [3.59, 11.87, 34.05], [0.64, 10.44, 34.01], [2.44, 13.29, 34.07], [1.41, 13.34, 32.55], [1.57, 10.46, 32.41], [3.48, 11.94, 30.96], [3.44, 8.98, 31.1], [0.4, 13.47, 31.02], [2.44, 10.46, 30.81], [1.53, 6.94, 29.71], [2.3, 4.6, 53.7], [3.74, 3.03, 52.75], [3.74, 6.18, 52.74], [0.56, 4.6, 53.0], [2.54, 7.52, 52.89], [1.56, 7.52, 51.36], [1.36, 4.6, 51.29], [3.56, 6.06, 49.81], [3.56, 3.16, 49.8], [0.56, 7.52, 49.8], [2.44, 4.61, 49.8], [1.5, 4.6, 48.23], [1.5, 7.52, 48.23], [3.55, 3.14, 46.66], [3.55, 6.06, 46.66], [0.55, 4.6, 46.66], [2.44, 7.52, 46.66], [1.5, 7.52, 45.09], [1.5, 4.6, 45.09], [3.55, 6.06, 43.51], [3.55, 3.15, 43.51], [0.55, 7.52, 43.51], [2.44, 4.6, 43.51], [1.5, 4.6, 41.94], [1.5, 7.52, 41.94], [3.55, 3.14, 40.36], [3.55, 6.06, 40.36], [0.55, 4.6, 40.36], [2.44, 7.52, 40.36], [1.5, 7.52, 38.79], [1.5, 4.6, 38.79], [3.55, 6.06, 37.21], [3.55, 3.15, 37.21], [0.55, 7.52, 37.21], [2.44, 4.6, 37.21], [1.5, 4.6, 35.64], [1.5, 7.52, 35.64], [3.51, 3.16, 34.06], [3.58, 6.06, 34.1], [0.56, 4.58, 34.07], [2.5, 7.54, 34.11], [1.45, 7.52, 32.6], [1.4, 4.57, 32.43], [3.4, 5.96, 31.14], [3.29, 3.16, 31.0], [0.39, 7.45, 31.11], [2.21, 4.6, 30.79], [1.46, 1.89, 29.64], [2.3, 16.26, 53.7], [3.74, 14.69, 52.75], [3.74, 0.35, 52.74], [0.56, 16.26, 53.0], [2.54, 1.69, 52.89], [1.56, 1.69, 51.36], [1.36, 16.26, 51.29], [3.56, 0.23, 49.81], [3.56, 14.82, 49.8], [0.56, 1.7, 49.8], [2.44, 16.27, 49.8], [1.5, 16.26, 48.23], [1.5, 1.69, 48.23], [3.55, 14.8, 46.66], [3.55, 0.23, 46.66], [0.55, 16.26, 46.66], [2.44, 1.69, 46.66], [1.5, 1.69, 45.09], [1.5, 16.26, 45.09], [3.55, 0.23, 43.51], [3.55, 14.81, 43.51], [0.55, 1.69, 43.51], [2.44, 16.26, 43.51], [1.5, 16.26, 41.94], [1.5, 1.69, 41.94], [3.55, 14.8, 40.36], [3.55, 0.23, 40.36], [0.55, 16.26, 40.36], [2.44, 1.69, 40.36], [1.5, 1.69, 38.79], [1.5, 16.26, 38.79], [3.55, 0.23, 37.21], [3.55, 14.81, 37.21], [0.55, 1.69, 37.21], [2.44, 16.26, 37.21], [1.5, 16.26, 35.64], [1.5, 1.69, 35.64], [3.5, 14.79, 34.1], [3.46, 0.25, 34.11], [0.46, 16.28, 34.13], [2.37, 1.72, 34.03], [1.29, 1.67, 32.55], [1.31, 16.29, 32.51], [3.17, 0.22, 31.02], [3.35, 14.91, 31.25], [0.24, 1.64, 31.03], [2.11, 16.23, 30.88], [1.41, 14.4, 29.71]], "largest_force_eV_per_A": 0.056}, "notes_on_the_results": {"warnings": ["Spin–orbit coupling may close or invert TlBiS₂'s gap, so its edges may be out by a few tenths of an eV.", "Alone, the slab of Cu₂O has states deep in its gap, as a face that isn't fully reconstructed does. Its bare levels, the dipole and the work may therefore be far from a real surface's, and so may the line-up where the crystals hardly bond.", "In r²SCAN's narrower gaps the two crystals' bands overlap, so charge that passes between them may make the offsets too small.", "Alone, the slab of Cu₂O has rearranged, moving an atom of Cu by 2.1 Å. Its bare levels are that slab's, and the work is measured against it.", "The joined cell is the search's own, and wasn't started again from the lower bare film, so it may not be the lowest. A lower one would have a higher work, and could have another line-up and dipole.", "The comparison with measurements had each search's own bare slabs and joined cell, so it doesn't test a work that is found this way.", "The comparison with measurements had no search of the whole zone, and took every spin–orbit shift from r²SCAN, so it doesn't test how the edges of TlBiS₂ are found here."], "why_null": "Values of bare_ionisation_energy_eV, bare_electron_affinity_eV and interface_dipole_eV that aren't known to be sound are left out."}, "run_times": ["structure search with the learned potential PET-MAD and D3 (208 atoms): 376 s on 16 vCPUs (Intel Xeon).", "r²SCAN+rVV10 potentials and edges of a bulk crystal in our DFT code, 2 runs (4 to 6 atoms): 6 to 7 s each on 16 vCPUs (AMD EPYC, Intel Xeon).", "HSE06 band edges of a bulk crystal in our DFT code, 2 runs (4 to 6 atoms): 9 s each on 16 vCPUs (AMD EPYC, Intel Xeon).", "r²SCAN+rVV10 relaxation of a slab in our DFT code, 3 runs (64 to 208 atoms): 73 to 2,667 s each on 16 vCPUs (AMD EPYC, Intel Xeon).", "r²SCAN+rVV10 single point of a slab in our DFT code (208 atoms): 226 s on 60 vCPUs (AMD EPYC).", "r²SCAN+rVV10 single point of a slab in our DFT code, 2 runs (64 to 144 atoms): 39 to 344 s each on 16 vCPUs (AMD EPYC).", "r²SCAN+rVV10 relaxation of the film that starts from the table's slab in our DFT code (144 atoms): 639 s on 16 vCPUs (Intel Xeon).", "r²SCAN+rVV10 single point of the film that starts from the table's slab in our DFT code (144 atoms): 637 s on 16 vCPUs (Intel Xeon).", "HSE06 band edges of TlBiS₂, at listed points and over the zone, in our DFT code (4 atoms): 13 s on 16 vCPUs (AMD EPYC).", "HSE06 band edges of TlBiS₂ over the zone, without and with spin–orbit coupling, each started from r²SCAN, in our DFT code (4 atoms): 46 s on 16 vCPUs (Intel Xeon).", "HSE06 band edges of Cu₂O, at listed points and over the zone, in our DFT code (6 atoms): 9 s on 16 vCPUs (AMD EPYC)."]}